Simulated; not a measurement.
{"property": "local vibrational modes of a defect", "host": "bixbyite Sc₂O₃", "formula": "Sc2O3", "defect": "N on a site of O paired with an interstitial H", "symbol": "N_O–H_i", "charge": "0", "space_group_of_the_host": "Ia-3", "series": ["Local modes of an interstitial H paired with another defect, in bixbyite Sc₂O₃", "Local modes of N_O–H_i in bixbyite Sc₂O₃, by charge", "Local modes of N_O–H_i(0) across hosts"], "method": "Every value is calculated by DFT, and not measured, in the plane-wave PAW program VASP 6.6.1, and is in the meta-GGA r²SCAN unless it's under another method's name. The cell has 80 sites, on the lattice of r²SCAN in our DFT code, with one mean-value k-point, a cutoff of 500 eV and the PAW files H_GW, N_GW_new, O_GW_new and Sc_sv_GW. Each run began with a rough one in PBEsol. The form and spin that it starts from were the lowest at this charge in HSE06, in a search of many sites, shapes and spins in our DFT code, on an earlier build, in which this charge is stable for some Fermi levels. That leaves out states whose carrier spreads into the host's bands. Such a search misses a lower form in about 4% of cases. r²SCAN relaxed that start, and moved each light atom (H#1 and N#2) by ±0.02 Å along three axes. The other force constants began as the perfect supercell's in r²SCAN, with guessed springs for new bonds. Those that a local mode needs were then calculated, by further moves along it, until at least 95% of it lay along calculated moves. That analysis is by our own code. To compare methods, the screened hybrid HSE06 and the GGAs PBEsol and RPBE were each set to relax the defect in that cell, and to move it there along the highest of those modes, up to three (only the highest of a degenerate set), allowing for a small change in their shape. All keep that one lattice. Each method's own would change its values. A stretch's anharmonic levels solve Schrödinger's equation on r²SCAN's curve along that mode alone. That leaves out its coupling to bends, rotation and the neighbours' own motion, which matters most for H between two atoms or in a strong hydrogen bond. There is no dispersion term, spin–orbit coupling, temperature or zero-point expansion of the lattice.", "lab_check": "For modes of H, r²SCAN passed a check against 43 measured lines, mostly stretches, in Si, Ge, III–V and II–VI compounds and oxides. Taking the anharmonic fundamental where one is given, it was 3.3% off on average and 12% at worst, and its changes between defects in one host were 15% off, with the right sign in all 61 that were over 3%. Ten of those stretches have only a harmonic value, which was 5% too high on average. With the same anharmonic shifts, HSE06 was about 4% off (mostly too high), PBEsol 6% (mostly too low) and RPBE 3%. For modes of heavier atoms, r²SCAN passed a check against 45 measured lines in semiconductors, with none in an oxide. It found no mode for one. Its harmonic values of the rest were 2.0% off on average and 9% at worst, and its changes between defects in one host were 8% off, with the right sign in 269 of the 270 that were over 3%. HSE06 was about 2% off, and PBEsol and RPBE 3 to 4% too low. Over both H and heavier atoms, 45 isotope shifts were 4.6% off. Most of the measured lines were read in abstracts, reviews and tables, and no mode in a gap of the host's bands was among them.", "known_error": "In 95 defects in oxides, nitrides and other crystals with wide gaps, a cell of about twice this size changed local modes by 0.5% on average and 2.6% at most, but for one that relaxed otherwise. A 2×2×2 k-mesh changed those of about 120 defects by 0.2% on average and 3% at most. Harder PAW files at 950 eV changed 115 defects' modes by 0.5% on average and 7% at most. Moving every atom changed three defects' by at most 0.2%. A mode near a band's edge can count as local in one cell and not in another, and one can be missed if it's weakly localised, above all in a gap, or if it lies mostly on a displaced neighbour. Under 1,000 cm⁻¹ HSE06's values, which come from its forces, are now and then rough. ", "definitions": "A local mode here lies outside the perfect crystal's phonon bands (over 1% above their top, or in a gap and 2.5% clear of them), and has at least 30% of its kinetic energy on the light atoms and their neighbours. The defect's other atoms may have modes of their own, which are given apart, and only where they were calculated and lie over 2% above the bands. The point group is that of the atoms within about 3 Å of the defect, to 0.05 Å. Modes that it makes degenerate are given as one, at their mean, since the cell's shape and its k-points can split them, and can lower the point group too. Wavenumbers are harmonic unless they're called anharmonic, and are for each element's commonest isotope. Whether a mode shows in infrared absorption or Raman scattering isn't calculated. A light atom's force constants and own wavenumbers are with every other atom held, along its three principal axes, and aren't lines of a spectrum. Its quartiles are those of the wavenumbers among which its kinetic energy along that axis is shared once all atoms move. Inside the host's bands these are rough, since they rest mostly on the perfect crystal's force constants, and are no sharp lines. A small v is a vacancy.", "structure_in_r²SCAN": {"shape": "One H lies between the sites, with 1 N at 1.03 Å, 1 O at 1.93 Å and 1 Sc at 2.19 Å. One N lies on a 4-fold site of O, with 1 H at 1.03 Å, 4 Sc at 2.14 to 2.21 Å and 2 O at 2.76 to 2.77 Å. Those two atoms are 1.03 Å apart.", "point_group": "C1", "atoms_Å": {"H#1": "0.000 0.000 0.000", "N#2": "0.619 -0.664 -0.480", "Sc#3": "-0.282 0.344 -2.140", "Sc#4": "2.233 -0.014 0.817", "Sc#5": "-0.255 -2.185 0.818", "Sc#6": "1.810 -2.093 -1.667", "O#7": "-1.218 1.398 -0.527"}, "largest_force_left_eV/Å": 0.004}, "electrons_in_r²SCAN": {"net_spin_μB": 0, "least_gap_within_one_spin_at_the_k_point_eV": 4.39, "energies_of_other_net_spins_above_it_unrelaxed_eV": {"2 μB": 4.5}}, "top_of_the_host's_phonon_bands_in_r²SCAN": "703 cm⁻¹, from the force constants of a perfect cell of 160 sites. Those lack the long-range field of the longest longitudinal optical waves, which may lie higher, or in a gap. Without that field a gap among the optical bands can also close, and a mode in it then isn't listed.", "local_modes": [{"r²SCAN_wavenumber_cm⁻¹": 3316, "degeneracy": 1, "lies": "372% above the host's phonon bands", "motion": "It mainly stretches N#2–H#1.", "shares_of_its_kinetic_energy": {"H#1": 0.94, "N#2": 0.06}, "moves_for_a_longest_of_1": {"H#1": "-0.60 0.64 0.48", "N#2": "0.04 -0.05 -0.03"}, "changes_of_bonds_with_those_moves": {"H#1–N#2": 1.07, "H#1–Sc#3": 0.3, "H#1–Sc#5": 0.36, "H#1–Sc#4": 0.4}, "direction_of_H#1's_move": "7° from a ⟨111⟩ direction", "isotopes_in_r²SCAN": [{"change": "D in place of H at H#1", "wavenumber_cm⁻¹": 2421, "shift_cm⁻¹": -894.5, "ratio_of_H's_to_D's": 1.369}, {"change": "¹⁵N in place of ¹⁴N at N#2", "wavenumber_cm⁻¹": 3309, "shift_cm⁻¹": -7.1}], "anharmonic_in_r²SCAN": {"fundamental_cm⁻¹": 3155, "change_from_the_harmonic_%": -4.9, "first_overtone_cm⁻¹": 6143, "fundamental_with_D_cm⁻¹": 2336, "ratio_of_H's_to_D's": 1.35, "change_in_N#2–H#1_in_Å_and_energy_in_eV": ["-0.265 2.573", "-0.132 0.453", "0.000 0.000", "0.132 0.251", "0.265 0.770", "0.397 1.345", "0.529 1.884"]}, "by_method_cm⁻¹": {"r²SCAN": 3316, "HSE06": 3361, "PBEsol": 3139, "RPBE": 3237, "r²SCAN on a shifted 2×2×2 k-mesh": 3320}, "methods'_range_as_%_of_their_mean": 6.8}, {"r²SCAN_wavenumber_cm⁻¹": 933, "degeneracy": 1, "lies": "33% above the host's phonon bands", "motion": "H#1 moves across its bond to N#2: a bend, or wag.", "shares_of_its_kinetic_energy": {"H#1": 0.95}, "moves_for_a_longest_of_1": {"H#1": "0.33 -0.35 0.88"}, "changes_of_bonds_with_those_moves": {"H#1–Sc#3": 0.97, "H#1–Sc#5": -0.6, "H#1–Sc#4": -0.62}, "direction_of_H#1's_move": "26° from a ⟨111⟩ direction", "isotopes_in_r²SCAN": [{"change": "D in place of H at H#1", "no_value": "It then mixes with other modes, or no longer counts as local."}], "by_method_cm⁻¹": {"r²SCAN": 933, "HSE06": 949, "PBEsol": 918, "RPBE": 913, "r²SCAN on a shifted 2×2×2 k-mesh": 935}, "methods'_range_as_%_of_their_mean": 3.9}], "light_atoms_in_r²SCAN": [{"atom": "H#1", "neighbours_Å": {"N#2": 1.027, "Sc#3": 2.186, "Sc#5": 2.347, "Sc#4": 2.378}, "nearest_N_O_or_F_that_it_faces": "O#7, at 1.93 Å from it and 2.76 Å from N#2, with an angle of 136° at the H", "principal_axes": [{"axis": "-0.60 0.64 0.48", "force_constant_eV/Å²": 38.2, "own_wavenumber_cm⁻¹": 3209, "quartiles_cm⁻¹": [3320, 3320, 3320]}, {"axis": "0.33 -0.35 0.88", "force_constant_eV/Å²": 3.11, "own_wavenumber_cm⁻¹": 916, "quartiles_cm⁻¹": [930, 930, 930]}, {"axis": "0.73 0.68 0.00", "force_constant_eV/Å²": 1.63, "own_wavenumber_cm⁻¹": 663, "quartiles_cm⁻¹": [660, 690, 710]}], "harmonic_zero_point_energy_saved_by_D_meV": 85}, {"atom": "N#2", "neighbours_Å": {"H#1": 1.027, "Sc#3": 2.142, "Sc#4": 2.17, "Sc#5": 2.182, "Sc#6": 2.207}, "principal_axes": [{"axis": "-0.61 0.65 0.46", "force_constant_eV/Å²": 47.3, "own_wavenumber_cm⁻¹": 959, "quartiles_cm⁻¹": [380, 470, 570]}, {"axis": "0.31 -0.33 0.89", "force_constant_eV/Å²": 16.9, "own_wavenumber_cm⁻¹": 573, "quartiles_cm⁻¹": [510, 560, 660]}, {"axis": "0.73 0.68 0.00", "force_constant_eV/Å²": 9.72, "own_wavenumber_cm⁻¹": 434, "quartiles_cm⁻¹": [360, 420, 460]}]}], "bonds_by_method_Å": {"H#1–N#2": {"r²SCAN": 1.027, "HSE06": 1.025, "PBEsol": 1.045, "RPBE": 1.034, "r²SCAN on a shifted 2×2×2 k-mesh": 1.027}, "H#1···O#7": {"r²SCAN": 1.928, "HSE06": 1.927, "PBEsol": 1.892, "RPBE": 1.905, "r²SCAN on a shifted 2×2×2 k-mesh": 1.928}}, "host_crystal": {"primitive_cell_Å": ["4.9169 4.9169 4.9169", "4.9169 -4.9169 -4.9169", "-4.9169 4.9169 -4.9169"], "supercell_matrices": {"80 sites": [[1, 0, 1], [0, 1, 1], [-1, -1, 0]]}}, "run_times": ["r²SCAN relaxation, force constants and local modes, in VASP, in the small cell (81 atoms): 3,585 s on 16 vCPUs (AMD EPYC).", "HSE06 relaxation and displacements, in VASP, in the small cell (81 atoms): 2,724 s on 32 vCPUs (AMD EPYC).", "PBEsol relaxation and displacements, in VASP, in the small cell (81 atoms): 669 s on 16 vCPUs (Intel Xeon).", "RPBE relaxation and displacements, in VASP, in the small cell (81 atoms): 347 s on 16 vCPUs (AMD EPYC).", "r²SCAN relaxation and displacements, in VASP, in the small cell, on a 2×2×2 k-mesh (81 atoms): 2,143 s on 16 vCPUs (AMD EPYC).", "r²SCAN single point at another spin, in VASP, in the small cell (81 atoms): 550 s on 16 vCPUs (AMD EPYC)."]}